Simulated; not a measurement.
{"material": "Pnma GdAlO₃(100) on F-43m NbFeSb(110)", "family": "junctions of semiconductors and insulators", "design": {"substrate": "NbFeSb", "film": "GdAlO3", "fit": 1}, "method": "One abrupt interface between two stoichiometric slabs in vacuum, at 0 K, with the film strained to the substrate. Indices are on the axes of each space group's standard setting. Each crystal was relaxed beforehand in r²SCAN+rVV10 in VASP. The learned potential PET-MAD ranked its faces and endings, and with D3 chose the arrangement, and but for magnetic metals and some other magnets set the film's thinning and inner displacements and each slab's far face, which DFT holds as they are. r²SCAN+rVV10 in our DFT code (PAW, 480 eV, dipole correction) relaxed up to 6 Å on each side of the interface, and the same atoms of each slab alone, for up to three pairs of endings. The values are those of the pair with the highest work of separation less the cost of its two cuts, which is the potential's less what the bare slabs gain in DFT. Band edges are those of the unstrained bulk crystals in HSE06, plus any spin–orbit shift from r²SCAN in VASP, lined up by the atoms' potentials in each slab's middle, and followed to the interface along any field there.", "check_against_measurements": {"summary": "The valence offsets were compared with published measurements on 103 pairs, whatever face was measured, and the conduction offsets on 40, many of them derived from measured gaps. They were 0.91 and 0.93 eV off (root mean square). Half of the valence offsets were within 0.38 eV, but 19 missed by over 1 eV, and the worst by 3.9 eV. Sorted afterwards, those with a face that is said to be made neutral by a partly filled plane, or with a warning of a field, did no better than predicting no change, and those with a gap of over 6 eV were about 1.2 eV off. The work and the dipole are unchecked. About a fifth of the library was added after this comparison: most of its magnets, ordered alloys and semimetals, every crystal of over 24 atoms, and those with Pr, Nd or a noble gas.", "properties": {"valence offset": {"bar": "missed, with a mean error in a change of 0.92 eV, against a bar of 0.35 and 1.76 for predicting no change", "least_change_taken_as_resolved": "0.95 eV"}, "conduction offset": {"bar": "missed, with a mean error in a change of 0.70 eV, against a bar of 0.35 and 1.42 for predicting no change", "least_change_taken_as_resolved": "0.95 eV"}}}, "known_limit": "Where our DFT code holds a lanthanide's 4f shell in the core, it uses pslibrary's PAW files with an added f projector. That projector was set by agreement with VASP, so a repeat in VASP isn't wholly independent. Our DFT code often warns that a k-mesh, which is shifted off Γ, lacks the crystal's symmetry. For 107 bulk crystals with that warning, the HSE06 gaps were within 0.1 eV of VASP's. Its effect on the slabs is untested.", "warnings": ["The 4f electrons of Gd are held in the core, as for a trivalent atom, by pslibrary's PAW files with an added f projector that was set by agreement with VASP.", "Nothing tests how far the two crystals would react in time, or whether this interface could be grown. Other faces, endings or oxygen contents can give very different values."], "caution": "Some of these results are doubtful; see the notes after them.", "substrate": {"formula": "NbFeSb", "space_group": "F-43m", "lattice_lengths_A": [5.91, 5.91, 5.91], "face": "(110)", "cells_in_the_ending": 1, "outer_planes_before_relaxing": "NbFeSb, NbFeSb at 2.1 Å", "on_the_relaxed_bare_face": "each element's outermost atom lies at a depth of 0.0 Å for Sb, 0.3 Å for Nb and 0.3 Å for Fe", "hse06_gap_eV": 1.26, "r2scan_rvv10_gap_without_spin_orbit_coupling_eV": 0.75, "spin_orbit_coupling_included": true, "bare_ionisation_energy_eV": 4.7, "bare_electron_affinity_eV": 3.44}, "film": {"formula": "GdAlO3", "space_group": "Pnma", "lattice_lengths_A": [5.278, 7.403, 5.214], "face": "(100)", "cells_in_the_ending": 1, "outer_planes_before_relaxing": "O₂, GdAl₂O₂ at 1.1 Å, Gd at 1.3 Å, O₂ at 2.3 Å", "on_the_relaxed_bare_face": "each element's outermost atom lies at a depth of 0.0 Å for O, 0.6 Å for Gd and 1.0 Å for Al", "note": "The lattice lengths are the unstrained crystal's, and the bare levels the strained film's.", "hse06_gap_eV": 6.84, "r2scan_rvv10_gap_without_spin_orbit_coupling_eV": 5.81, "spin_orbit_coupling_included": true, "bare_ionisation_energy_eV": 7.69, "bare_electron_affinity_eV": 0.85}, "fit": "2 cells of GdAlO₃(100) on 3 of NbFeSb(110), with [010] along [1-1-2], in 74.1 Å² and 239 atoms; the film is strained by −1.8% and −2.2% in the plane and +2.2% along its normal", "values": {"valence_offset_eV": -3.43, "conduction_offset_eV": 2.15, "work_of_separation_J_per_m2": 1.4, "shortest_distance_across_A": 1.98, "interface_dipole_eV": -0.44, "alignment": "straddling (type I), with the lower conduction edge in NbFeSb and the higher valence edge in NbFeSb"}, "standard_errors": {}, "definitions": {"valence_offset_eV": "The film's valence edge less the substrate's.", "conduction_offset_eV": "The film's conduction edge less the substrate's.", "work_of_separation_J_per_m2": "The energy to part the interface into two relaxed slabs, with the film still strained.", "shortest_distance_across_A": "The shortest distance between an atom of the substrate and one of the film.", "interface_dipole_eV": "How far joining raises the film's levels against the substrate's, from where a common vacuum level puts them."}, "search": ["the learned potential PET-MAD, with D3's dispersion, relaxed 32 placings, and has a work of separation of 1.40 J/m² for this one", "NbFeSb ends, before relaxing and in one cell of its face, in NbFeSb, NbFeSb at 2.1 Å", "GdAlO₃ ends, before relaxing and in one cell of its face, in O₂, GdAl₂O₂ at 1.1 Å, Gd at 1.3 Å, O₂ at 2.3 Å", "the potential has no spin, and was given Y in place of Gd"], "other_endings": [], "bonding": "shortest distance across 1.98 Å (O–Fe, the film's atom first); contacts within 1.17 times their covalent radii and 0.7 Å of both atoms' shortest: O–Fe 1.3 per nm² at 1.98 Å, O–Nb 4.0 per nm² at 2.02–2.60 Å, O–Sb 1.3 per nm² at 2.21 Å, Gd–Fe 2.7 per nm² at 2.88–3.64 Å, Gd–Sb 4.0 per nm² at 3.43–3.64 Å", "structure": {"cell_A": [[4.179, 5.91, 0.0], [-8.358, 5.91, 0.0], [0.0, 0.0, 56.0]], "symbols": "Nb Fe Sb Nb Fe Sb Nb Fe Sb Nb Fe Sb Nb Fe Sb Nb Fe Sb Nb Fe Sb Nb Fe Sb Nb Fe Sb Nb Fe Sb Nb Fe Sb Nb Fe Sb Nb Fe Sb Nb Fe Sb Nb Fe Sb Nb Fe Sb Nb Fe Sb Nb Fe Sb Nb Fe Sb Nb Fe Sb Nb Fe Sb Nb Fe Sb Nb Fe Sb Nb Fe Sb Nb Fe Sb Nb Fe Sb Nb Fe Sb Nb Fe Sb Nb Fe Sb Nb Fe Sb Nb Fe Sb Nb Fe Sb Nb Fe Sb O O Gd O Al Al O Gd O O O O Gd O Al Al O Gd O O O O Gd O Al Al O Gd O O O O Gd O Al Al O Gd O O O O Gd O Al Al O Gd O O O O Gd O Al Al O Gd O O O O Gd O Al Al O Gd O O O O Gd O Al Al O Gd O O O O Gd O Al Al O Gd O O O O Gd O Al Al O Gd O O O O Gd O Al Al O Gd O O O O Gd O Al Al O Gd O O O O Gd O Al Al O Gd O O O O Gd O Al Al O Gd O O", "substrate_atoms": 99, "positions_from_the_learned_potential_A": [[-4.18, 5.96, 7.74], [-2.09, 7.39, 7.8], [-4.18, 8.95, 7.45], [-2.09, 8.87, 9.64], [-4.18, 10.4, 9.71], [-2.09, 5.91, 9.78], [-4.18, 5.93, 11.84], [-2.09, 7.4, 11.85], [-4.18, 8.88, 11.78], [-2.09, 8.87, 13.9], [-4.18, 10.34, 13.9], [-6.27, 5.91, 13.9], [-4.18, 5.91, 15.99], [-2.09, 7.39, 15.99], [-4.18, 8.87, 15.99], [-2.09, 8.87, 18.08], [-4.18, 10.34, 18.08], [-2.09, 5.91, 18.08], [-4.18, 5.91, 20.17], [-2.09, 7.39, 20.17], [-4.18, 8.87, 20.17], [-2.09, 8.87, 22.26], [-4.18, 10.34, 22.26], [-2.09, 5.91, 22.26], [-4.16, 5.91, 24.33], [-2.09, 7.39, 24.34], [-4.17, 8.87, 24.34], [-2.09, 8.85, 26.42], [-4.15, 10.38, 26.42], [-2.13, 5.88, 26.46], [-4.28, 6.01, 28.63], [-2.18, 7.25, 28.53], [-4.2, 8.85, 28.44], [-0.0, 0.05, 7.74], [-6.27, 7.39, 7.8], [-0.0, 3.04, 7.45], [2.09, 2.96, 9.64], [0.0, 4.49, 9.71], [-6.27, 5.91, 9.78], [0.0, 0.02, 11.84], [-6.27, 7.4, 11.85], [-0.0, 2.97, 11.78], [2.09, 2.96, 13.9], [0.0, 4.43, 13.9], [2.09, 5.91, 13.9], [-8.36, 5.91, 15.99], [-6.27, 7.39, 15.99], [0.0, 2.96, 15.99], [2.09, 2.96, 18.08], [0.0, 4.43, 18.08], [-6.27, 5.91, 18.08], [0.0, 0.0, 20.17], [-6.27, 7.39, 20.17], [0.0, 2.96, 20.17], [-6.27, 8.87, 22.26], [0.0, 4.43, 22.26], [-6.27, 5.91, 22.26], [4.15, 5.92, 24.35], [-6.27, 7.41, 24.29], [-0.03, 2.97, 24.36], [2.08, 3.02, 26.36], [0.0, 4.48, 26.43], [-6.24, 5.88, 26.32], [-8.07, 5.96, 28.65], [-6.27, 7.38, 28.25], [0.08, 3.0, 28.52], [-0.0, 5.96, 7.74], [-2.09, 1.48, 7.8], [-4.18, 3.04, 7.45], [-2.09, 2.96, 9.64], [-4.18, 4.49, 9.71], [2.09, 5.91, 9.78], [0.0, 5.93, 11.84], [-2.09, 1.49, 11.85], [-4.18, 2.97, 11.78], [-2.09, 2.96, 13.9], [-4.18, 4.43, 13.9], [-2.09, 5.91, 13.9], [0.0, 5.91, 15.99], [-2.09, 1.48, 15.99], [-4.18, 2.96, 15.99], [-2.09, 2.96, 18.08], [-4.18, 4.43, 18.08], [2.09, 5.91, 18.08], [0.0, 5.91, 20.17], [-2.09, 1.48, 20.17], [-4.18, 2.96, 20.17], [-2.09, 2.96, 22.26], [-4.18, 4.43, 22.26], [2.09, 5.91, 22.26], [0.02, 5.92, 24.39], [2.09, 7.38, 24.38], [-4.17, 2.95, 24.36], [-2.12, 2.96, 26.53], [-4.2, 4.42, 26.42], [2.13, 5.95, 26.57], [-0.05, 6.05, 28.58], [-2.16, 1.58, 28.63], [-0.19, 8.98, 28.59], [2.21, 3.47, 48.55], [0.27, 0.72, 48.55], [-4.37, 10.5, 47.93], [-4.64, 6.25, 47.85], [-5.18, 4.53, 47.55], [-3.19, 7.34, 47.55], [2.13, 5.9, 47.66], [-6.4, 7.5, 47.43], [-4.3, 8.59, 46.56], [-6.72, 5.15, 46.56], [1.6, 3.7, 45.97], [-0.15, 1.23, 45.97], [-2.3, 9.03, 45.27], [-6.03, 7.24, 45.07], [-7.42, 6.02, 44.95], [-5.34, 8.95, 44.95], [-4.63, 10.68, 44.86], [-0.07, 3.02, 44.6], [-3.93, 8.35, 43.83], [-6.38, 4.88, 43.83], [1.99, 3.4, 43.35], [0.26, 0.96, 43.35], [-4.24, 10.41, 42.55], [-4.65, 6.25, 42.36], [-5.34, 4.53, 42.26], [-3.25, 7.49, 42.26], [2.33, 5.77, 42.15], [-6.44, 7.53, 41.96], [-4.31, 8.6, 41.14], [-6.76, 5.16, 41.13], [1.6, 3.68, 40.68], [-0.13, 1.22, 40.68], [-2.26, 9.0, 39.85], [-6.03, 7.25, 39.67], [-7.43, 6.01, 39.56], [-5.34, 8.96, 39.56], [-4.65, 10.68, 39.45], [-0.06, 3.02, 39.27], [-3.92, 8.34, 38.44], [-6.37, 4.89, 38.44], [1.99, 3.42, 37.98], [0.26, 0.95, 37.99], [-4.24, 10.41, 37.16], [-4.65, 6.25, 36.97], [-5.34, 4.53, 36.86], [-3.25, 7.49, 36.86], [2.33, 5.77, 36.76], [-6.44, 7.53, 36.57], [-4.3, 8.62, 35.78], [-6.75, 5.14, 35.76], [1.61, 3.67, 35.29], [-0.12, 1.22, 35.29], [-2.29, 9.02, 34.49], [-6.01, 7.22, 34.34], [-7.39, 6.03, 34.19], [-5.33, 8.91, 34.2], [-4.57, 10.64, 34.11], [-0.07, 3.02, 33.91], [-3.93, 8.2, 33.14], [-6.29, 4.98, 33.04], [1.97, 3.4, 32.63], [0.26, 0.97, 32.61], [-4.24, 10.35, 31.91], [-4.59, 6.08, 31.02], [-5.47, 4.52, 31.44], [-3.22, 7.53, 31.28], [2.4, 5.69, 31.44], [-6.4, 7.51, 31.07], [-4.54, 8.63, 30.71], [-7.08, 5.35, 30.41], [-1.97, 6.43, 48.55], [-3.91, 3.68, 48.55], [-0.19, 7.54, 47.93], [-0.46, 3.3, 47.85], [-1.0, 1.57, 47.55], [0.99, 4.39, 47.55], [-2.04, 8.85, 47.66], [-2.22, 4.55, 47.43], [-0.12, 5.63, 46.56], [-2.54, 2.19, 46.56], [-2.58, 6.65, 45.97], [-4.33, 4.18, 45.97], [1.88, 6.07, 45.27], [-1.85, 4.28, 45.07], [-3.24, 3.06, 44.95], [-1.16, 5.99, 44.95], [-0.46, 7.73, 44.86], [-4.25, 5.98, 44.6], [0.25, 5.4, 43.83], [-2.2, 1.92, 43.83], [-2.19, 6.35, 43.35], [-3.91, 3.91, 43.35], [-0.06, 7.45, 42.55], [-0.47, 3.3, 42.36], [-1.16, 1.58, 42.26], [0.93, 4.53, 42.26], [-1.85, 8.72, 42.15], [-2.26, 4.57, 41.96], [-0.13, 5.65, 41.14], [-2.58, 2.2, 41.13], [-2.58, 6.63, 40.68], [-4.31, 4.17, 40.68], [1.92, 6.05, 39.85], [-1.85, 4.29, 39.67], [-3.25, 3.05, 39.56], [-1.16, 6.01, 39.56], [-0.47, 7.73, 39.45], [-4.24, 5.97, 39.27], [0.26, 5.39, 38.44], [-2.19, 1.94, 38.44], [-2.19, 6.37, 37.98], [-3.92, 3.91, 37.99], [-0.06, 7.45, 37.16], [-0.47, 3.3, 36.97], [-1.16, 1.58, 36.86], [0.93, 4.53, 36.86], [-1.85, 8.72, 36.76], [-2.26, 4.57, 36.57], [-0.12, 5.67, 35.75], [-2.59, 2.19, 35.75], [-2.57, 6.64, 35.24], [-4.31, 4.19, 35.23], [1.97, 6.02, 34.52], [-1.89, 4.32, 34.27], [-3.26, 3.05, 34.15], [-1.15, 6.02, 34.16], [-0.52, 7.77, 33.97], [-4.16, 5.95, 33.77], [0.27, 5.42, 33.15], [-2.19, 1.91, 33.15], [-2.22, 6.3, 32.35], [-3.89, 3.93, 32.38], [-0.15, 7.54, 31.7], [-0.35, 3.25, 31.62], [-1.24, 1.51, 31.65], [0.94, 4.63, 31.68], [-1.97, 8.81, 31.46], [-2.15, 4.48, 30.87], [-0.1, 5.59, 30.54], [-2.44, 2.18, 30.52]], "relaxed_positions_A": [[-4.18, 5.96, 7.74], [-2.09, 7.39, 7.8], [-4.18, 8.95, 7.45], [-2.09, 8.87, 9.64], [-4.18, 10.4, 9.71], [-2.09, 5.91, 9.78], [-4.18, 5.93, 11.84], [-2.09, 7.4, 11.85], [-4.18, 8.88, 11.78], [-2.09, 8.87, 13.9], [-4.18, 10.34, 13.9], [-6.27, 5.91, 13.9], [-4.18, 5.91, 15.99], [-2.09, 7.39, 15.99], [-4.18, 8.87, 15.99], [-2.09, 8.87, 18.08], [-4.18, 10.34, 18.08], [-2.09, 5.91, 18.08], [-4.18, 5.91, 20.17], [-2.09, 7.39, 20.17], [-4.18, 8.87, 20.17], [-2.09, 8.87, 22.26], [-4.18, 10.34, 22.26], [-2.09, 5.91, 22.26], [-4.16, 5.9, 24.31], [-2.1, 7.39, 24.35], [-4.18, 8.87, 24.35], [-2.07, 8.82, 26.42], [-4.13, 10.36, 26.52], [-2.12, 5.85, 26.4], [-4.24, 5.93, 28.58], [-2.16, 7.2, 28.47], [-4.19, 8.71, 28.42], [-0.0, 0.05, 7.74], [-6.27, 7.39, 7.8], [-0.0, 3.04, 7.45], [2.09, 2.96, 9.64], [0.0, 4.49, 9.71], [-6.27, 5.91, 9.78], [0.0, 0.02, 11.84], [-6.27, 7.4, 11.85], [-0.0, 2.97, 11.78], [2.09, 2.96, 13.9], [0.0, 4.43, 13.9], [2.09, 5.91, 13.9], [-8.36, 5.91, 15.99], [-6.27, 7.39, 15.99], [0.0, 2.96, 15.99], [2.09, 2.96, 18.08], [0.0, 4.43, 18.08], [-6.27, 5.91, 18.08], [0.0, 0.0, 20.17], [-6.27, 7.39, 20.17], [0.0, 2.96, 20.17], [-6.27, 8.87, 22.26], [0.0, 4.43, 22.26], [-6.27, 5.91, 22.26], [4.15, 5.91, 24.36], [-6.28, 7.4, 24.3], [-0.03, 2.96, 24.35], [2.07, 3.0, 26.37], [-0.0, 4.46, 26.41], [-6.22, 5.86, 26.31], [-8.01, 5.96, 28.64], [-6.29, 7.36, 28.22], [0.08, 2.99, 28.52], [-0.0, 5.96, 7.74], [-2.09, 1.48, 7.8], [-4.18, 3.04, 7.45], [-2.09, 2.96, 9.64], [-4.18, 4.49, 9.71], [2.09, 5.91, 9.78], [0.0, 5.93, 11.84], [-2.09, 1.49, 11.85], [-4.18, 2.97, 11.78], [-2.09, 2.96, 13.9], [-4.18, 4.43, 13.9], [-2.09, 5.91, 13.9], [0.0, 5.91, 15.99], [-2.09, 1.48, 15.99], [-4.18, 2.96, 15.99], [-2.09, 2.96, 18.08], [-4.18, 4.43, 18.08], [2.09, 5.91, 18.08], [0.0, 5.91, 20.17], [-2.09, 1.48, 20.17], [-4.18, 2.96, 20.17], [-2.09, 2.96, 22.26], [-4.18, 4.43, 22.26], [2.09, 5.91, 22.26], [0.03, 5.91, 24.38], [2.09, 7.36, 24.4], [-4.16, 2.94, 24.35], [-2.11, 2.93, 26.53], [-4.19, 4.38, 26.44], [2.13, 5.93, 26.58], [-0.12, 5.99, 28.57], [-2.15, 1.59, 28.69], [-0.18, 8.92, 28.57], [2.19, 3.48, 48.59], [0.24, 0.73, 48.59], [-4.4, 10.51, 47.97], [-4.66, 6.26, 47.89], [-5.21, 4.54, 47.59], [-3.22, 7.35, 47.59], [2.11, 5.9, 47.71], [-6.42, 7.51, 47.47], [-4.32, 8.59, 46.6], [-6.75, 5.16, 46.6], [1.57, 3.71, 46.02], [-0.18, 1.23, 46.02], [-2.32, 9.04, 45.31], [-6.06, 7.25, 45.11], [-7.44, 6.02, 45.0], [-5.36, 8.96, 45.0], [-4.66, 10.69, 44.9], [-0.09, 3.03, 44.65], [-3.95, 8.36, 43.87], [-6.41, 4.89, 43.87], [1.96, 3.41, 43.39], [0.24, 0.97, 43.39], [-4.26, 10.41, 42.59], [-4.67, 6.26, 42.41], [-5.36, 4.54, 42.3], [-3.27, 7.5, 42.3], [2.31, 5.78, 42.19], [-6.46, 7.53, 42.01], [-4.33, 8.61, 41.18], [-6.78, 5.16, 41.18], [1.57, 3.69, 40.73], [-0.15, 1.22, 40.72], [-2.28, 9.01, 39.9], [-6.05, 7.25, 39.71], [-7.45, 6.02, 39.6], [-5.36, 8.97, 39.6], [-4.67, 10.69, 39.5], [-0.08, 3.02, 39.31], [-3.94, 8.35, 38.48], [-6.39, 4.9, 38.48], [1.97, 3.43, 38.03], [0.24, 0.96, 38.03], [-4.26, 10.41, 37.2], [-4.67, 6.26, 37.01], [-5.36, 4.54, 36.91], [-3.27, 7.5, 36.91], [2.31, 5.78, 36.8], [-6.46, 7.53, 36.61], [-4.31, 8.59, 35.8], [-6.75, 5.15, 35.79], [1.61, 3.68, 35.35], [-0.14, 1.21, 35.34], [-2.31, 9.02, 34.49], [-6.06, 7.25, 34.34], [-7.42, 6.04, 34.23], [-5.36, 8.92, 34.23], [-4.57, 10.63, 34.18], [-0.1, 3.04, 33.94], [-4.0, 8.23, 33.1], [-6.33, 5.01, 33.07], [1.96, 3.44, 32.66], [0.2, 0.97, 32.65], [-4.27, 10.39, 31.92], [-4.58, 6.11, 31.15], [-5.5, 4.55, 31.47], [-3.27, 7.56, 31.34], [2.34, 5.73, 31.45], [-6.43, 7.51, 31.09], [-4.55, 8.69, 30.6], [-7.02, 5.33, 30.41], [-1.99, 6.44, 48.59], [-3.94, 3.69, 48.59], [-0.22, 7.55, 47.97], [-0.48, 3.3, 47.89], [-1.03, 1.58, 47.59], [0.96, 4.39, 47.59], [-2.07, 8.86, 47.71], [-2.25, 4.55, 47.47], [-0.14, 5.64, 46.6], [-2.57, 2.2, 46.6], [-2.61, 6.66, 46.02], [-4.36, 4.19, 46.02], [1.86, 6.08, 45.31], [-1.88, 4.29, 45.11], [-3.26, 3.07, 45.0], [-1.18, 6.0, 45.0], [-0.48, 7.73, 44.9], [-4.27, 5.98, 44.65], [0.23, 5.4, 43.87], [-2.23, 1.93, 43.87], [-2.22, 6.36, 43.39], [-3.94, 3.92, 43.39], [-0.08, 7.46, 42.59], [-0.49, 3.3, 42.41], [-1.18, 1.58, 42.3], [0.91, 4.54, 42.3], [-1.87, 8.73, 42.19], [-2.28, 4.58, 42.01], [-0.15, 5.66, 41.18], [-2.6, 2.21, 41.18], [-2.6, 6.64, 40.73], [-4.33, 4.18, 40.72], [1.9, 6.06, 39.9], [-1.87, 4.3, 39.71], [-3.27, 3.06, 39.6], [-1.18, 6.02, 39.6], [-0.49, 7.74, 39.5], [-4.26, 5.98, 39.31], [0.24, 5.39, 38.48], [-2.21, 1.95, 38.48], [-2.21, 6.38, 38.03], [-3.94, 3.92, 38.03], [-0.08, 7.46, 37.2], [-0.49, 3.3, 37.01], [-1.18, 1.58, 36.91], [0.91, 4.54, 36.91], [-1.87, 8.73, 36.8], [-2.28, 4.58, 36.61], [-0.14, 5.65, 35.78], [-2.58, 2.2, 35.78], [-2.58, 6.65, 35.29], [-4.33, 4.18, 35.29], [1.94, 6.03, 34.53], [-1.94, 4.35, 34.28], [-3.29, 3.07, 34.18], [-1.18, 6.03, 34.19], [-0.5, 7.75, 34.04], [-4.2, 5.95, 33.79], [0.21, 5.41, 33.16], [-2.22, 1.96, 33.15], [-2.23, 6.35, 32.43], [-3.95, 3.94, 32.46], [-0.17, 7.54, 31.71], [-0.34, 3.23, 31.61], [-1.27, 1.55, 31.66], [0.91, 4.64, 31.69], [-2.0, 8.83, 31.5], [-2.19, 4.51, 30.93], [-0.12, 5.57, 30.54], [-2.47, 2.23, 30.53]], "largest_force_eV_per_A": 0.065}, "notes_on_the_results": {"warnings": ["Alone, the slab of NbFeSb has states deep in its gap, as a face that isn't fully reconstructed does. Its bare levels, the dipole and the work may therefore be far from a real surface's, and so may the line-up where the crystals hardly bond.", "In the slab of GdAlO₃, the elements' potentials have shifted from the bulk's by amounts that differ by 0.44 eV, and their mean places its edges.", "The joined cell has next to no gap in r²SCAN, so the offsets depend on how the states there are filled."]}, "run_times": ["structure search with the learned potential PET-MAD and D3 (239 atoms): 423 s on 16 vCPUs (AMD EPYC).", "r²SCAN+rVV10 potentials and edges of a bulk crystal in our DFT code (3 atoms): 3 s on 16 vCPUs (AMD EPYC).", "HSE06 band edges of a bulk crystal in our DFT code (3 atoms): 11 s on 16 vCPUs (AMD EPYC).", "r²SCAN+rVV10 potentials and edges of a bulk crystal in our DFT code (20 atoms): 5 s on 16 vCPUs (AMD EPYC).", "HSE06 band edges of a bulk crystal in our DFT code (20 atoms): 28 s on 16 vCPUs (AMD EPYC).", "r²SCAN+rVV10 relaxation of a slab in our DFT code, 4 runs (140 to 239 atoms): 466 to 10,499 s each on 16 vCPUs (Intel Xeon).", "r²SCAN+rVV10 single point of a slab in our DFT code, 2 runs (140 to 239 atoms): 421 to 5,795 s each on 16 vCPUs (Intel Xeon).", "r²SCAN+rVV10 relaxation of a slab in our DFT code (99 atoms): 90 s on 16 vCPUs (AMD EPYC).", "r²SCAN+rVV10 single point of a slab in our DFT code (99 atoms): 29 s on 16 vCPUs (AMD EPYC)."]}